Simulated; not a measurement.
{"material": "Fm-3m ErSb(100) on P-4m2 InGaP₂(100) [zincblende (110)]", "family": "metals on semiconductors and insulators", "design": {"substrate": "InGaP2", "film": "ErSb", "fit": 1}, "method": "One abrupt interface between two stoichiometric slabs in vacuum, at 0 K, with the film strained to the substrate. Indices are on the axes of each space group's standard setting. Each crystal was relaxed beforehand in r²SCAN+rVV10 in VASP. The learned potential PET-MAD ranked its faces and endings, and with D3 chose the arrangement, and but for magnetic metals and some other magnets set the film's thinning and inner displacements and each slab's far face, which DFT holds as they are. r²SCAN+rVV10 in our DFT code (PAW, 480 eV, dipole correction) relaxed up to 6 Å on each side of the interface, and the same atoms of each slab alone, for up to three pairs of endings. The values are those of the pair with the highest work of separation less the cost of its two cuts, which is the potential's less what the bare slabs gain in DFT. Band edges are those of the unstrained bulk crystals in HSE06, plus any spin–orbit shift from r²SCAN in VASP, lined up by the atoms' potentials in each slab's middle, and followed to the interface along any field there.", "check_against_measurements": {"summary": "The barriers were compared with published measurements on 249 pairs, whatever face was measured and with a pair's two barriers related by its measured gap, and were 0.45 eV off for electrons and 0.53 for holes (root mean square), with the largest misses on wide gaps. Their differences between two substrates under one metal beat predicting none, though for electrons only narrowly without the gaps of over 5 eV, but those between two metals on one substrate didn't: they were 0.44 eV off against 0.38, though 70% of those measured at 0.2 eV or more had the right sign. The works were compared with those of 62 pairs, mostly from liquid drops on ceramics or glass and then raised by 28% (the median by which the solid metals' calculated surface energies exceed their liquids' measured surface tensions), and were 0.76 J/m² too high on average, most of all on nitrides, SiC and diamond, and their differences were worse than predicting none (1.04 against 0.54 J/m²). The dipole is unchecked. Where two metals' barriers were calculated to differ by 0.65 eV or more, the measured difference was typically a third of that, so a ranking of metals is the calculation's, and may not hold in real contacts. The 25 electron barriers that were calculated at 0.6 eV or less, with 1.5 eV or more for holes, were 0.5 eV too low on average. About a fifth of the library was added after this comparison: most of its magnets, ordered alloys and semimetals, every crystal of over 24 atoms, and those with Pr, Nd or a noble gas. Eleven electron barriers with those metals, seven of them Cr's, were then 0.77 eV off, or 0.43 without Cr on BN, which was 2.2 eV too low. Three more were stopped unfinished.", "properties": {"electron barrier": {"bar": "missed, with an error in a change of substrate of 0.63 eV, against a bar of 0.40 and 1.31 for predicting no change", "least_change_taken_as_resolved": "0.65 eV"}, "hole barrier": {"bar": "missed, with an error in a change of substrate of 0.80 eV, against a bar of 0.40 and 1.71 for predicting no change", "least_change_taken_as_resolved": "0.8 eV"}}, "failed": {"a barrier's change between two metals on one substrate": "an error of 0.44 eV, against a bar of 0.40 and 0.38 for predicting no change", "work of separation": "an error in a change of 1.04 J/m², against a bar of 0.45 and 0.54 for predicting no change"}}, "known_limit": "Against measurements of liquid metals on crystals with a gap, this method's works of separation did worse than predicting no change. They are those of ideal, clean faces, and can be many times the measured ones, above all on diamond, SiC and nitrides. Where our DFT code holds a lanthanide's 4f shell in the core, it uses pslibrary's PAW files with an added f projector. That projector was set by agreement with VASP, so a repeat in VASP isn't wholly independent.", "warnings": ["Under this face, InGaP₂'s ordered cell has planes with unlike shares of In and Ga, where a random alloy's are alike. So its bare levels and the values belong to this ordering and ending, and needn't be the alloy's.", "The 4f electrons of Er are held in the core, as for a trivalent atom, by pslibrary's PAW files with an added f projector that was set by agreement with VASP.", "InGaP₂ is a small ordered cell, which stands for a crystal whose mixed atoms are usually disordered. Its gap and band edges may differ from a random one's by a few tenths of an eV.", "Nothing tests how far the two crystals would react in time, or whether this interface could be grown. Other faces, endings or oxygen contents can give very different values."], "caution": "Some of these results are doubtful; see the notes after them.", "substrate": {"formula": "InGaP2", "space_group": "P-4m2", "lattice_lengths_A": [3.985, 3.985, 5.709], "face": "(100)", "cells_in_the_ending": 1, "outer_planes_before_relaxing": "InP, GaP at 2.0 Å", "on_the_relaxed_bare_face": "each element's outermost atom lies at a depth of 0.0 Å for P, 0.6 Å for In and 2.1 Å for Ga", "hse06_gap_eV": 1.78, "r2scan_rvv10_gap_without_spin_orbit_coupling_eV": 1.39, "spin_orbit_coupling_included": true, "bare_ionisation_energy_eV": 5.42, "bare_electron_affinity_eV": 3.64}, "film": {"formula": "ErSb", "space_group": "Fm-3m", "lattice_lengths_A": [6.12, 6.12, 6.12], "face": "(100)", "cells_in_the_ending": 1, "outer_planes_before_relaxing": "ErSb, ErSb at 3.1 Å", "on_the_relaxed_bare_face": "each element's outermost atom lies at a depth of 0.0 Å for Sb and 0.3 Å for Er", "note": "The lattice lengths are the unstrained crystal's, and the bare levels the strained film's.", "bare_work_function_eV": 4.11}, "fit": "6 cells of ErSb(100) on 5 of InGaP₂(100), with [01-3] along [02-1], in 113.7 Å² and 168 atoms; the film is strained by +2.9% and −1.7% in the plane and +0.1% along its normal", "values": {"electron_barrier_eV": 1.0, "hole_barrier_eV": 0.78, "work_of_separation_J_per_m2": 0.68, "shortest_distance_across_A": 2.58, "interface_dipole_eV": -0.53}, "standard_errors": {}, "definitions": {"electron_barrier_eV": "The substrate's conduction edge less the Fermi level.", "hole_barrier_eV": "The Fermi level less the substrate's valence edge.", "work_of_separation_J_per_m2": "The energy to part the interface into two relaxed slabs, with the film still strained.", "shortest_distance_across_A": "The shortest distance between an atom of the substrate and one of the film.", "interface_dipole_eV": "How far joining raises the film's levels against the substrate's, from where a common vacuum level puts them."}, "search": ["the learned potential PET-MAD, with D3's dispersion, relaxed 32 placings of 2 pairs of endings, and has a work of separation of 0.70 J/m² for this one", "InGaP₂ ends, before relaxing and in one cell of its face, in InP, GaP at 2.0 Å", "ErSb ends, before relaxing and in one cell of its face, in ErSb, ErSb at 3.1 Å", "InGaP₂'s indices are on its ordered cell's axes, and its (100) is the (110) face of its parent zincblende", "the potential has no spin, and was given Y in place of Er"], "other_endings": ["in the same DFT with InGaP₂ ending in GaP, InP at 2.0 Å, which ranks 0.07 J/m² behind: electron barrier 0.90 eV, hole barrier 0.88 eV, dipole −0.77 eV and work of separation 0.61 J/m², with a bare ionisation energy of 5.76 eV for InGaP₂ and Sb–P nearest across (its joined cell's furthest atom, of Ga, moved 0.39 Å)"], "bonding": "shortest distance across 2.58 Å (Sb–P, the film's atom first); contacts within 1.17 times their covalent radii and 0.7 Å of both atoms' shortest: Sb–P 0.9 per nm² at 2.58 Å, Er–P 3.5 per nm² at 2.76–3.05 Å, Sb–In 3.5 per nm² at 2.96–3.24 Å, Er–In 2.6 per nm² at 2.96–3.35 Å", "structure": {"cell_A": [[-7.969, 5.709, 0.0], [-3.985, -11.418, 0.0], [0.0, 0.0, 48.0]], "symbols": "Ga P In P Ga P In P Ga P In P Ga P In P Ga P In P Ga P In P Ga P In P Ga P In P Ga P In P Ga P In P Ga P In P Ga P In P Ga P In P Ga P In P Ga P In P Ga P In P Ga P In P Ga P In P Ga P In P Ga P In P Ga P In P Ga P In P Ga P In P Ga P In P Ga P In P Ga P In P Ga P In P Ga P In P Ga P In P Ga P In P Er Sb Er Sb Er Sb Er Sb Er Sb Er Sb Er Sb Er Sb Er Sb Er Sb Er Sb Er Sb Er Sb Er Sb Er Sb Er Sb Er Sb Er Sb Er Sb Er Sb Er Sb Er Sb Er Sb Er Sb", "substrate_atoms": 120, "positions_from_the_learned_potential_A": [[-5.98, -3.21, 7.55], [-7.97, -4.26, 6.86], [-7.97, -5.69, 9.0], [-5.98, -1.53, 9.17], [-5.97, -2.87, 11.14], [-7.97, -4.19, 11.08], [-7.97, -5.71, 13.1], [-5.98, -1.55, 13.1], [-5.98, -2.85, 15.1], [-7.97, -4.16, 15.1], [-7.97, -5.71, 17.09], [-5.98, -1.55, 17.09], [-5.98, -2.85, 19.08], [-7.97, -4.16, 19.08], [-7.97, -5.71, 21.07], [-5.98, -1.55, 21.07], [-5.98, -2.85, 23.06], [-7.97, -4.16, 23.06], [-7.96, -5.7, 25.06], [-5.97, -1.58, 25.08], [-5.98, -2.89, 27.08], [-7.95, -4.2, 27.12], [-8.1, -5.83, 29.05], [-5.96, -1.41, 28.98], [-5.98, 2.5, 7.55], [-7.97, 1.45, 6.86], [-7.97, 0.02, 9.0], [-5.98, 4.18, 9.17], [-5.97, 2.84, 11.14], [-7.97, 1.52, 11.08], [-7.97, -0.0, 13.1], [-5.98, 4.16, 13.1], [-5.98, 2.85, 15.1], [-7.97, 1.55, 15.1], [-7.97, -0.0, 17.09], [-5.98, 4.16, 17.09], [-5.98, 2.85, 19.08], [-7.97, 1.55, 19.08], [-7.97, -0.0, 21.07], [-5.98, 4.16, 21.07], [-5.98, 2.85, 23.06], [-7.97, 1.55, 23.06], [-7.97, -0.05, 25.02], [-5.99, 4.2, 25.03], [-5.98, 2.88, 26.98], [-7.97, 1.6, 26.93], [-7.97, 0.17, 28.94], [-6.08, 4.06, 29.01], [-2.0, -3.21, 7.55], [-3.99, -4.26, 6.86], [-3.98, -5.69, 9.0], [-1.99, -1.53, 9.17], [-1.99, -2.87, 11.14], [-3.98, -4.19, 11.08], [-3.98, -5.71, 13.1], [-1.99, -1.55, 13.1], [-1.99, -2.85, 15.1], [-3.98, -4.16, 15.1], [-3.98, -5.71, 17.09], [-1.99, -1.55, 17.09], [-1.99, -2.85, 19.08], [-3.98, -4.16, 19.08], [-3.98, -5.71, 21.07], [-1.99, -1.55, 21.07], [-1.99, -2.85, 23.06], [-3.98, -4.16, 23.06], [-3.99, -5.72, 25.04], [-1.99, -1.51, 25.0], [-2.04, -2.87, 26.91], [-4.01, -4.18, 27.05], [-3.93, -5.83, 28.94], [-2.14, -1.81, 28.93], [-5.98, -8.92, 7.55], [-3.99, 1.45, 6.86], [-3.98, 0.02, 9.0], [-5.98, -7.24, 9.17], [-5.97, -8.58, 11.14], [-3.98, 1.52, 11.08], [-3.98, -0.0, 13.1], [-5.98, -7.26, 13.1], [-5.98, -8.56, 15.1], [-3.98, 1.55, 15.1], [-3.98, -0.0, 17.09], [-5.98, -7.26, 17.09], [-5.98, -8.56, 19.08], [-3.98, 1.55, 19.08], [-3.98, -0.0, 21.07], [-5.98, -7.26, 21.07], [-5.98, -8.56, 23.06], [-3.98, 1.55, 23.06], [-3.99, 0.01, 25.06], [-5.98, -7.25, 25.02], [-5.98, -8.46, 27.04], [-3.96, 1.63, 27.0], [-3.84, 0.11, 29.0], [-5.93, -7.33, 29.13], [-9.97, -3.21, 7.55], [-3.99, -9.97, 6.86], [-3.98, -11.4, 9.0], [-9.96, -1.53, 9.17], [-9.96, -2.87, 11.14], [-3.98, -9.9, 11.08], [0.0, 0.0, 13.1], [-9.96, -1.55, 13.1], [-9.96, -2.85, 15.1], [-3.98, -9.87, 15.1], [0.0, 0.0, 17.09], [-9.96, -1.55, 17.09], [-9.96, -2.85, 19.08], [-3.98, -9.87, 19.08], [0.0, 0.0, 21.07], [-9.96, -1.55, 21.07], [-9.96, -2.85, 23.06], [-3.98, -9.87, 23.06], [-3.99, -11.35, 25.11], [-9.97, -1.59, 25.07], [-9.89, -2.85, 27.09], [-4.0, -9.81, 27.19], [-0.2, -0.23, 28.95], [-9.85, -1.57, 29.07], [-1.51, -0.35, 40.88], [-6.49, 4.41, 41.14], [-6.48, 4.41, 37.97], [-1.5, -0.35, 37.89], [-1.43, -0.33, 34.83], [-6.47, 4.34, 34.88], [-6.42, 4.27, 31.77], [-1.38, -0.11, 31.77], [-3.5, -6.06, 40.88], [-8.48, -1.3, 41.14], [-8.48, -1.3, 37.97], [-3.5, -6.06, 37.89], [-3.49, -6.03, 34.85], [-8.5, -1.34, 34.82], [-8.6, -1.45, 31.71], [-3.49, -5.8, 31.84], [-5.49, -2.25, 40.88], [-2.5, -3.2, 41.14], [-2.5, -3.21, 37.97], [-5.49, -2.25, 37.89], [-5.52, -2.23, 34.85], [-2.53, -3.14, 34.76], [-2.39, -2.98, 31.57], [-5.51, -2.35, 31.36], [-7.49, 1.55, 40.88], [-4.49, 0.6, 41.14], [-4.49, 0.6, 37.97], [-7.48, 1.55, 37.89], [-7.56, 1.52, 34.79], [-4.5, 0.59, 34.94], [-4.52, 0.59, 31.99], [-7.53, 1.43, 31.59], [-7.49, -7.96, 40.88], [-4.49, -8.91, 41.14], [-4.49, -8.91, 37.97], [-7.48, -7.96, 37.89], [-7.43, -7.97, 34.9], [-4.44, -8.88, 34.76], [-4.53, -8.66, 31.49], [-7.52, -8.05, 31.94], [-9.48, -4.16, 40.88], [-6.49, -5.11, 41.14], [-6.48, -5.11, 37.97], [-9.47, -4.16, 37.89], [-9.48, -4.21, 34.78], [-6.48, -5.08, 34.92], [-6.53, -5.21, 31.94], [-9.44, -4.3, 31.59]], "relaxed_positions_A": [[-5.98, -3.21, 7.55], [-7.97, -4.26, 6.86], [-7.97, -5.69, 9.0], [-5.98, -1.53, 9.17], [-5.97, -2.87, 11.14], [-7.97, -4.19, 11.08], [-7.97, -5.71, 13.1], [-5.98, -1.55, 13.1], [-5.98, -2.85, 15.1], [-7.97, -4.16, 15.1], [-7.97, -5.71, 17.09], [-5.98, -1.55, 17.09], [-5.98, -2.85, 19.08], [-7.97, -4.16, 19.08], [-7.97, -5.71, 21.07], [-5.98, -1.55, 21.07], [-5.98, -2.85, 23.06], [-7.97, -4.16, 23.06], [-7.97, -5.71, 25.06], [-5.97, -1.58, 25.09], [-6.02, -2.9, 27.09], [-7.97, -4.24, 27.13], [-8.11, -5.87, 29.07], [-5.93, -1.43, 28.96], [-5.98, 2.5, 7.55], [-7.97, 1.45, 6.86], [-7.97, 0.02, 9.0], [-5.98, 4.18, 9.17], [-5.97, 2.84, 11.14], [-7.97, 1.52, 11.08], [-7.97, 0.0, 13.1], [-5.98, 4.16, 13.1], [-5.98, 2.85, 15.1], [-7.97, 1.55, 15.1], [-7.97, 0.0, 17.09], [-5.98, 4.16, 17.09], [-5.98, 2.85, 19.08], [-7.97, 1.55, 19.08], [-7.97, 0.0, 21.07], [-5.98, 4.16, 21.07], [-5.98, 2.85, 23.06], [-7.97, 1.55, 23.06], [-7.97, -0.05, 25.03], [-6.0, 4.2, 25.03], [-5.97, 2.87, 26.98], [-7.98, 1.6, 26.94], [-7.92, 0.17, 28.94], [-6.09, 4.03, 29.03], [-2.0, -3.21, 7.55], [-3.99, -4.26, 6.86], [-3.98, -5.69, 9.0], [-1.99, -1.53, 9.17], [-1.99, -2.87, 11.14], [-3.98, -4.19, 11.08], [-3.98, -5.71, 13.1], [-1.99, -1.55, 13.1], [-1.99, -2.85, 15.1], [-3.98, -4.16, 15.1], [-3.98, -5.71, 17.09], [-1.99, -1.55, 17.09], [-1.99, -2.85, 19.08], [-3.98, -4.16, 19.08], [-3.98, -5.71, 21.07], [-1.99, -1.55, 21.07], [-1.99, -2.85, 23.06], [-3.98, -4.16, 23.06], [-3.99, -5.74, 25.04], [-1.99, -1.51, 25.01], [-2.05, -2.86, 26.93], [-4.02, -4.17, 27.03], [-3.9, -5.82, 28.9], [-2.2, -1.8, 28.95], [-5.98, -8.92, 7.55], [-3.99, 1.45, 6.86], [-3.98, 0.02, 9.0], [-5.98, -7.24, 9.17], [-5.97, -8.58, 11.14], [-3.98, 1.52, 11.08], [-3.98, 0.0, 13.1], [-5.98, -7.26, 13.1], [-5.98, -8.56, 15.1], [-3.98, 1.55, 15.1], [-3.98, 0.0, 17.09], [-5.98, -7.26, 17.09], [-5.98, -8.56, 19.08], [-3.98, 1.55, 19.08], [-3.98, 0.0, 21.07], [-5.98, -7.26, 21.07], [-5.98, -8.56, 23.06], [-3.98, 1.55, 23.06], [-4.0, 0.01, 25.07], [-5.98, -7.26, 25.02], [-5.98, -8.48, 27.05], [-3.96, 1.6, 27.02], [-3.87, 0.2, 29.14], [-5.91, -7.32, 29.14], [-9.97, -3.21, 7.55], [-3.99, -9.97, 6.86], [-3.98, -11.4, 9.0], [-9.96, -1.53, 9.17], [-9.96, -2.87, 11.14], [-3.98, -9.9, 11.08], [0.0, 0.0, 13.1], [-9.96, -1.55, 13.1], [-9.96, -2.85, 15.1], [-3.98, -9.87, 15.1], [0.0, 0.0, 17.09], [-9.96, -1.55, 17.09], [-9.96, -2.85, 19.08], [-3.98, -9.87, 19.08], [0.0, 0.0, 21.07], [-9.96, -1.55, 21.07], [-9.96, -2.85, 23.06], [-3.98, -9.87, 23.06], [-3.99, -11.35, 25.13], [-9.97, -1.59, 25.08], [-9.89, -2.86, 27.11], [-4.0, -9.82, 27.21], [-0.22, -0.26, 28.97], [-9.83, -1.56, 29.08], [-1.5, -0.31, 40.81], [-6.48, 4.45, 41.07], [-6.47, 4.45, 37.9], [-1.49, -0.31, 37.82], [-1.43, -0.28, 34.79], [-6.48, 4.38, 34.85], [-6.38, 4.31, 31.76], [-1.31, -0.1, 31.78], [-3.49, -6.02, 40.81], [-8.47, -1.26, 41.07], [-8.47, -1.26, 37.9], [-3.49, -6.02, 37.82], [-3.47, -6.0, 34.81], [-8.49, -1.31, 34.78], [-8.6, -1.41, 31.67], [-3.47, -5.78, 31.82], [-5.48, -2.21, 40.81], [-2.49, -3.17, 41.07], [-2.49, -3.17, 37.9], [-5.48, -2.21, 37.82], [-5.5, -2.2, 34.82], [-2.51, -3.1, 34.73], [-2.37, -2.96, 31.54], [-5.51, -2.3, 31.36], [-7.48, 1.59, 40.81], [-4.48, 0.64, 41.07], [-4.48, 0.64, 37.9], [-7.47, 1.59, 37.82], [-7.54, 1.56, 34.76], [-4.49, 0.61, 34.92], [-4.48, 0.66, 32.0], [-7.51, 1.45, 31.59], [-7.48, -7.92, 40.81], [-4.48, -8.87, 41.07], [-4.48, -8.88, 37.9], [-7.47, -7.92, 37.82], [-7.45, -7.94, 34.87], [-4.44, -8.83, 34.76], [-4.55, -8.64, 31.52], [-7.5, -7.99, 31.95], [-9.47, -4.12, 40.81], [-6.48, -5.07, 41.07], [-6.47, -5.07, 37.9], [-9.46, -4.12, 37.82], [-9.48, -4.17, 34.74], [-6.47, -5.05, 34.87], [-6.48, -5.19, 31.92], [-9.39, -4.28, 31.58]], "largest_force_eV_per_A": 0.04}, "notes_on_the_results": {"warnings": ["ErSb has few states at its Fermi level, which its faces, strain or doping can therefore move, and it's calculated without spin–orbit coupling."]}, "run_times": ["structure search with the learned potential PET-MAD and D3 (168 atoms): 275 s on 16 vCPUs (AMD EPYC).", "r²SCAN+rVV10 potentials and edges of a bulk crystal in our DFT code (4 atoms): 5 s on 16 vCPUs (AMD EPYC).", "HSE06 band edges of a bulk crystal in our DFT code (4 atoms): 8 s on 16 vCPUs (AMD EPYC).", "r²SCAN+rVV10 relaxation of a slab in our DFT code, 5 runs (48 to 168 atoms): 34 to 402 s each on 16 vCPUs (AMD EPYC).", "r²SCAN+rVV10 single point of a slab in our DFT code, 4 runs (120 to 168 atoms): 115 to 419 s each on 60 vCPUs (AMD EPYC, Intel Xeon).", "r²SCAN+rVV10 single point of a slab in our DFT code (48 atoms): 58 s on 16 vCPUs (Intel Xeon)."]}